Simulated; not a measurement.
{"reaction": "Hf(CH3O)(MeCp)2(CH3) + cyclo[CH2SiH2CH2SiH2] → Hf(CH2SiH2CH2SiH2(cyclo[CHCHCHCHC(CH3)]))(CH3O)(MeCp)(CH3)", "site": "cyclo[CH2SiH2CH2SiH2] stands for a carbosilane ring of two Si. The surface is a low-k SiOCH.", "what": "Exchange, which opens the ring. It breaks Hf–C and Si–C, and makes Hf–C and Si–C.", "abbreviations": {"MeCp": "methylcyclopentadienyl, C6H7"}, "about": "In area-selective deposition, unwanted growth often starts at a few sites or flaws of the surface that should stay bare. This is one first reaction at such a site, of a precursor, a fragment of one, an inhibitor, a co-reactant or a by-product. The second reactant is a small molecule that stands for one site of a surface, and its other groups only cap the bonds that would go on into the solid. It's free in the gas, so it lacks the solid's stiffness, crowding and neighbouring sites, and a cap that bends round and binds can set a value or a trend. Each molecule is taken as a monomer, though some dimerise, as many of Al's do. The entropies and rates are those of two free molecules, so they don't give a chance of sticking to a surface. The reaction was listed by rule, so the same pair may react faster in another way, and its molecules may never have been made. A complex may be held by a cap, and needn't be the lowest. Formulas show which atoms were joined at the start, and no multiple bonds.", "method": {"program": "PySCF 2.15.1, in Gaussian basis sets with density fitting. Elements beyond Kr have scalar-relativistic core potentials, and lighter ones no relativity.", "search": "The learned potential OrbMol-v2 searched each molecule's shapes, conformers and spins. It sought the path from random guesses with the bonds half made, and by drawing the free molecules together, and followed each saddle down on both sides. Isomers of one complex are taken to interconvert freely.", "structures": "The lowest few forms of each molecule and the lowest path's saddles were relaxed in ωB97X-D3(BJ), in def2-TZVP with def2-SVP on C and H. So were that path's intermediates, and the reactants' complex and the deepest one where the potential binds them by over 34 kJ/mol, in one whole spin. That functional also gave the harmonic vibrations (by finite differences), the dipoles, the Mayer bond orders and the Hirshfeld charges, whose free atoms are spherical, spin-restricted Hartree–Fock ones.", "energies": "Single points on those structures in def2-TZVPD, with no counterpoise correction. ωB97M-V is the main method, and each molecule has the spin that is lowest in it. Open shells are unrestricted, and so is a singlet saddle, pair's complex or molecule with a partly filled d shell, where ωB97X-D3(BJ) finds that lower. Those states were tested for stability only in that functional, from which the others start. The d⁰ molecules of Cr, Ru and Os were tested too, unless a doubt says otherwise, but are taken as open shells only where all four functionals prefer that by 8 kJ/mol or more, since exact exchange favours it. Other singlet molecules are restricted and untested. r²SCAN has no exact exchange, and usually puts barriers too low. Spin–orbit coupling is left out, but for the levels of free O, OH and halogen atoms, which are from separate first-order PBE0 runs in our DFT code.", "thermal_terms": "Ideal gases at 1 bar, of rigid rotors with unscaled harmonic vibrations, each in one conformer. The entropy of modes under about 100 cm⁻¹ is damped by Grimme's formula. All the methods share these terms.", "rates": "Transition-state theory from the free reactants over each saddle, with Eckart's tunnelling. That is in series with their meeting, as hard spheres 5 Å across, and with the products' parting, by detailed balance with such a meeting (or for a single product, with its falling apart at kT/h). They're forward rates, in the limit of high pressure, with any complex in a steady state. An error of 10 kJ/mol changes one eightfold at 300 °C. The shared entropies' error can be tenfold too, and isn't in the spread."}, "known_errors": ["Against measurements on small molecules, ωB97M-V missed three of our five marks. Its reaction enthalpies are off by 7 kJ/mol on average (8%) in 27 cases with no transition metal, which passed, and by 20 (24%) in 14 with one, which missed. Its 16 rates of abstraction are off threefold on average, which passed. Its 12 other rates are off twentyfold, and their changes between like cases by 106%, which missed. The worst are its only two of transition metals: Ti(NMe2)4 with NH3 is ten million times too slow, for no known reason, and Fe(CO)4 with H2, which changes spin, 20,000 times too fast. Its 20 activation energies are off by 7 kJ/mol (42%), which missed. In that order CCSD(T), which lacks that Ti case, is off by 6%, 16%, elevenfold, eightfold and 21%. Four more cases have no calculated rate. Nearly all the rates are of silanes and germanes, and none is of Mo, W, Ru, Rh or Ir, nor of an exchange between centres, a silylation, an addition to an oxo or a transfer of O.", "In 47 random cases with a rate, most of them small, a separate search from other random starts gave one over ten times higher in 1 (2%), by 300,000 times, and over ten times lower in 2.", "DFT refines only the potential's lowest saddle for a stage, unless that fails. ", "No site's model was checked against a measurement on a surface. So a small difference between two sites may be chance."], "molecules": {"Hf(CH3O)(MeCp)2(CH3)": {"spin": "singlet", "reacting_bonds": ["Hf–C 2.50 Å, order 0.37; summed over that group's 5 donor atoms, 1.63"], "charges_e": ["Hf +0.56"], "dipole_D": 1.67, "symmetry_number": 1}, "cyclo[CH2SiH2CH2SiH2]": {"spin": "singlet", "reacting_bonds": ["Si–C 1.89 Å, order 1.03"], "charges_e": ["Si +0.34"], "dipole_D": 0.4, "symmetry_number": 2}, "Hf(CH2SiH2CH2SiH2(cyclo[CHCHCHCHC(CH3)]))(CH3O)(MeCp)(CH3)": {"spin": "singlet", "reacting_bonds": ["Hf–C 2.24 Å, order 0.90", "Si–C 1.89 Å, order 0.92"], "charges_e": ["Hf +0.65", "Si +0.33"], "dipole_D": 1.94, "symmetry_number": 1}}, "the_parted_bond_in_the_product": "Hf–C 4.39 Å, order 0.00", "reaction_enthalpy_at_298_K_kJ_mol": {"ωB97M-V": 38.5, "PW6B95-D3(BJ)": 53.2, "PBE0-D3(BJ)": 31.6, "r²SCAN-D4": 35.4, "range": "21.6 kJ/mol, 54% of their mean size", "signs": "agree"}, "of_which_zero_point_kJ_mol": -1.3, "reaction_entropy_at_298_K_J_mol_K": -150.3, "ωB97M-V_reaction_free_energy_at_1_bar_kJ_mol": {"100 °C": 96.1, "200 °C": 113.1, "300 °C": 130.2, "400 °C": 147.4}, "paths": [{"whole_spin": "singlet", "tries": 232, "path": "The lowest found. A lower one may exist.", "stages": [{"saddle_between": "the reactants' complex and the product, by descents on the potential, whose saddle is like this one", "imaginary_mode_cm-1": "195i", "enthalpy_over_the_free_reactants_at_298_K_kJ_mol": {"ωB97M-V": 202.2, "PW6B95-D3(BJ)": 185.0, "PBE0-D3(BJ)": 185.5, "r²SCAN-D4": 192.5, "range": "17.2 kJ/mol, 9% of their mean size", "signs": "agree"}, "of_which_zero_point_kJ_mol": 6.1, "entropy_at_298_K_J_mol_K": -194.5, "parting": ["Hf–C 2.60 Å, order 0.43; summed over that group's 5 donor atoms, 0.62", "Si–C 2.01 Å, order 0.77"], "forming": ["Hf–C 2.54 Å, order 0.40", "Si–C 2.36 Å, order 0.44"], "other_bonds_between_the_two": ["Hf–Si 2.98 Å, order 0.26", "Hf–H 2.17 Å, order 0.20", "C–Si 2.52 Å, order 0.23"], "charge_on_the_first_reactants_atoms_e": 0.04, "structure_Å": "Hf 0.00 0.00 0.00; C -0.73 -2.09 0.58; H -0.69 -2.37 1.65; H -0.18 -2.88 0.04; H -1.79 -2.19 0.28; C 2.88 0.04 -2.48; H 1.89 0.06 -2.97; H 3.21 -1.01 -2.40; H 3.60 0.57 -3.11; C 2.81 0.70 -1.13; C 1.85 1.67 -0.74; H 1.09 2.05 -1.44; C 2.36 2.36 0.41; H 1.86 3.18 0.93; C 3.55 1.77 0.79; H 4.15 2.03 1.66; C 3.82 0.69 -0.11; H 4.78 0.19 -0.21; C -2.01 -0.24 2.99; H -2.43 -1.21 2.70; H -2.73 0.27 3.64; H -1.10 -0.42 3.57; C -1.73 0.60 1.78; C -0.83 1.69 1.71; H -0.17 2.02 2.51; C -0.95 2.30 0.43; H -0.40 3.17 0.07; C -1.93 1.59 -0.30; H -2.24 1.79 -1.33; C -2.40 0.53 0.52; H -3.14 -0.21 0.25; C -1.07 -0.46 -3.04; H -1.37 -1.52 -3.17; H -0.47 -0.16 -3.92; H -1.99 0.15 -3.03; O -0.34 -0.30 -1.87; C 2.88 -2.66 1.72; H 1.95 -3.25 1.75; H 3.74 -3.33 1.63; Si 2.79 -1.34 3.01; H 2.17 -1.63 4.33; H 4.09 -0.67 3.24; C 1.71 -0.32 1.86; H 1.69 0.76 2.05; H 0.73 -0.78 2.10; Si 2.66 -1.31 0.38; H 1.46 -1.51 -0.53; H 3.69 -1.77 -0.59"}]}], "rates": {"°C": [100, 200, 300, 400], "log10_rate_constant_cm3_per_molecule_and_s": {"ωB97M-V": [-44.9, -38.8, -34.8, -32.0], "PW6B95-D3(BJ)": [-42.5, -36.9, -33.2, -30.6], "PBE0-D3(BJ)": [-42.6, -37.0, -33.3, -30.7], "r²SCAN-D4": [-43.6, -37.7, -33.9, -31.2], "range": [2.4, 1.9, 1.6, 1.4]}, "ωB97M-V_log10_chance_per_collision": [-35.3, -29.3, -25.3, -22.5], "ωB97M-V_limited_at_300_°C_by": "a saddle", "ωB97M-V_tunnelling_factor_at_the_highest_saddle": [1.0, 1.0, 1.0, 1.0]}, "doubts": ["Some of these results are doubtful; see the notes after them."], "notes_on_the_results": {"doubts": ["The highest saddle is also held by another of the model's groups (Hf–H 2.17 Å, order 0.20). Unless that is a neighbouring group of the site itself, a surface may not offer it, so the saddle may lie too low."]}, "run_times": ["search over shapes, conformers and spins, with the learned potential OrbMol-v2, 2 runs (36 to 48 atoms): 297 to 695 s each on 16 vCPUs (AMD EPYC).", "ωB97X-D3(BJ) relaxations and vibrations, and single points in four functionals, in PySCF (36 atoms): 8,254 s on 16 vCPUs (AMD EPYC).", "search over shapes, conformers and spins, with the learned potential OrbMol-v2 (12 atoms): 24 s on 4 vCPUs (AMD EPYC).", "ωB97X-D3(BJ) relaxations and vibrations, and single points in four functionals, in PySCF (12 atoms): 348 s on 4 vCPUs (AMD EPYC).", "ωB97X-D3(BJ) relaxations and vibrations, and single points in four functionals, in PySCF (48 atoms): 19,361 s on 32 vCPUs (AMD EPYC).", "search for a reaction's path, with the learned potential OrbMol-v2 (48 atoms): 8,355 s on 16 vCPUs (AMD EPYC).", "ωB97X-D3(BJ) saddle search and vibrations, and single points in four functionals, in PySCF (48 atoms): 15,166 s on 32 vCPUs (Intel Xeon).", "search for a reaction's path, with the learned potential OrbMol-v2 (48 atoms): 5,301 s on 32 vCPUs (AMD EPYC)."]}